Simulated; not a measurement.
{"series": "The 180° wall on (11-20), the armchair inversion boundary, in AlN with about 21% of its Al replaced, in arrangement 1", "what_changes": "the guests", "about": "These values are gathered from the members' own records, and the series may have further members that aren't given here. A pair of members is compared in the methods that have both. The methods disagree on it if two put it in opposite orders, each by more than any stated margin, and it's otherwise too close to tell if one is within that margin. Signs are counted likewise. A percentage is null where the mean size is within the margin. Agreement between methods doesn't show that they're right.", "quantities": [{"quantity": "the wall's energy, in mJ/m²", "methods_and_checks": ["Plane-wave PAW DFT at 0 K in the DFT code. The structures are r²SCAN+rVV10's, and the other methods are single points on those, scaled to their own lattices. No directly measured wall energy was found to check these against."], "members": [{"member": "B", "r²SCAN+rVV10": 356.0, "r²SCAN": 338.0, "PBEsol": 355.0, "LDA": 379.0, "HSE06": 346.0}, {"member": "Sc", "r²SCAN+rVV10": 259.0, "r²SCAN": 247.0, "PBEsol": 245.0, "LDA": 258.0, "HSE06": 246.0}], "agreement": {"margin": 10.0, "all methods": {"on_each_member's_sign": {"agree": 2, "disagree": 0}, "on_each_pair's_order": {"agree": 1, "disagree": 0}}, "r²SCAN against r²SCAN+rVV10": {"on_each_member's_sign": {"agree": 2, "disagree": 0}, "on_each_pair's_order": {"agree": 1, "disagree": 0}, "mean_difference": -15.0, "mean_absolute_difference_as_percent_of_the_mean_size": 4.9, "mean_absolute_difference_in_changes_between_members_as_percent_of_their_mean_size": 6.2}, "PBEsol against r²SCAN+rVV10": {"on_each_member's_sign": {"agree": 2, "disagree": 0}, "on_each_pair's_order": {"agree": 1, "disagree": 0}, "mean_difference": -7.5, "mean_absolute_difference_as_percent_of_the_mean_size": 2.4, "mean_absolute_difference_in_changes_between_members_as_percent_of_their_mean_size": 13.4}, "LDA against r²SCAN+rVV10": {"on_each_member's_sign": {"agree": 2, "disagree": 0}, "on_each_pair's_order": {"agree": 1, "disagree": 0}, "mean_difference": 11.0, "mean_absolute_difference_as_percent_of_the_mean_size": 3.9, "mean_absolute_difference_in_changes_between_members_as_percent_of_their_mean_size": 24.7}, "HSE06 against r²SCAN+rVV10": {"on_each_member's_sign": {"agree": 2, "disagree": 0}, "on_each_pair's_order": {"agree": 1, "disagree": 0}, "mean_difference": -11.5, "mean_absolute_difference_as_percent_of_the_mean_size": 3.7, "mean_absolute_difference_in_changes_between_members_as_percent_of_their_mean_size": 3.1}}}]}